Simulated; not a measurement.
{"formula": "RaCm2Si2S8", "space_group": "Cc", "property": "magnetic ground state among collinear orders", "method": {"name": "r²SCAN+rVV10", "program": "dft", "known_error": "On compounds of Ce, Yb and the actinides in our tests, it told rightly whether a magnet has a net moment or is an antiferromagnet in 29 of 41, and gave moments to 30 of 43 that have no magnetic order."}, "notes": ["The moments are spins alone, and a site's is that within a sphere whose radius is about 0.4 of its atom's shortest bond.", "A label such as Cm1 counts that element's sites, in the structure's order.", "The values with spin–orbit coupling rest on a further run, with no atom moved and the spins started along c. All the others leave it out.", "Nearly all the compounds of Cm and Ra from which the hull is built are copies of like elements' compounds, so a missing competing phase is likelier than usual.", "The gap in r²SCAN+rVV10 is typically 20 to 30% too narrow, by our tests.", "With spin–orbit coupling a gap in r²SCAN+rVV10 is usually too narrow, so it needn't be nearer the real one than the gap without."], "caution": "Some of these results are doubtful; see the notes after them.", "structure": {"cell": {"a": 15.289, "b": 9.32, "c": 10.229, "beta": 119.1}, "sites": [["Ra", "4a", 0, 0.0622, 0], ["Cm", "4a", 0.1632, 0.4032, 0.5081], ["Cm", "4a", 0.318, 0.061, 0.0159], ["Si", "4a", 0.2371, 0.2687, 0.24], ["Si", "4a", 0.3996, 0.2209, 0.7741], ["S", "4a", 0.1684, 0.2699, 1.0007], ["S", "4a", 0.1678, 0.146, 0.3443], ["S", "4a", 0.2282, 0.4826, 0.3027], ["S", "4a", 0.2508, 0.1467, 0.706], ["S", "4a", 0.3769, 0.1719, 0.311], ["S", "4a", 0.3792, 0.4233, 0.6722], ["S", "4a", 0.4814, 0.2153, 0.0137], ["S", "4a", 0.4852, 0.0923, 0.7088]], "relaxed_in": "r²SCAN+rVV10", "starting_structure": "a guess, made by putting other elements into another crystal's structure, with its cell estimated from like compounds, by learned potentials and a fit to DFT's volumes"}, "values": {"magnetic_order": "ferromagnetic", "kind_of_order_is_decided_in_this_method": false, "net_moment_μB_per_formula_unit": 14.0, "magnetisation_T": 0.51, "site_moments_μB": {"Cm1": 6.74, "Cm2": 6.7}, "with_spin_orbit": {"sizes_of_spin_moments_μB": {"Cm": 6.55}, "net_spin_moment_μB_per_formula_unit": 13.67}, "without_it_on_the_same_k_points": {"sizes_of_spin_moments_μB": {"Cm": 6.72}, "net_spin_moment_μB_per_formula_unit": 14.0}, "list_of_orders": [{"order": "parallel spins", "energy_meV_per_magnetic_atom": 0}, {"order": "spins opposed in none of the Cm1–Cm2 pairs at 4.91 Å, none of the Cm2–Cm2 pairs at 5.24 Å, all of the Cm1–Cm2 pairs at 5.33 Å, none of the Cm1–Cm1 pairs at 5.42 Å, all of the Cm1–Cm2 pairs at 5.43 Å and none at 5.51 Å", "energy_meV_per_magnetic_atom": 0.1}, {"order": "spins opposed in none of the Cm1–Cm2 pairs at 4.91 Å, all of the Cm2–Cm2 pairs at 5.24 Å, half of the Cm1–Cm2 pairs at 5.33 Å, none of the Cm1–Cm1 pairs at 5.42 Å, half of the Cm1–Cm2 pairs at 5.43 Å and all at 5.51 Å", "energy_meV_per_magnetic_atom": 0.6}, {"order": "spins opposed in none of the Cm1–Cm2 pairs at 4.91 Å, all of the Cm2–Cm2 pairs at 5.24 Å, none of the Cm1–Cm2 pairs at 5.33 Å, all of the Cm1–Cm1 pairs at 5.42 Å, all of the Cm1–Cm2 pairs at 5.43 Å and none at 5.51 Å", "energy_meV_per_magnetic_atom": 0.8}]}, "ground_state": {"method": "r²SCAN+rVV10", "program": "dft", "energy_above_hull_meV_per_atom": 4}, "notes_on_the_results": {"notes": ["By their coarse meshes of k-points, the list's energies can be several meV off.", "The lowest orders that were compared lie within 1 meV per magnetic atom of each other, so in this method the crystal would order only below about 10 K, if at all, unless other pairs of spins couple more strongly.", "The magnetic order is undecided, since the lowest states are too close to rank with confidence. One of them has opposed spins and no net moment, and the values are for another. The pairs that S bridges at over 140° are Cm–S–Cm at 5.43 Å (144 to 145°).", "This is the lowest state found from 13 collinear starts. The list's distances and energies, per Cm, are from rougher runs with fewer k-points, on the structure relaxed from parallel spins. With the full k-points, and relaxed only where that promised a gain, the best other state lies 0.1 meV per Cm higher. In the rougher runs, an opposed order at +1.4 meV per Cm has a gap in r²SCAN+rVV10 that is 0.08 eV wider than parallel spins'. The list leaves out further states, from +0.8 up."]}}